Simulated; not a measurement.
{"property": "local vibrational modes of a defect", "host": "wurtzite ZnO", "formula": "ZnO", "defect": "Ga on a site of Zn paired with N on a site of O", "symbol": "Ga_Zn–N_O", "charge": "0", "space_group_of_the_host": "P6_3mc", "series": ["Local modes of N on a site of O paired with another defect, in wurtzite ZnO", "Local modes of Ga_Zn–N_O in wurtzite ZnO, by charge", "Local modes of Ga_Zn–N_O(0) across hosts"], "method": "Every value is calculated by DFT, and not measured, in the plane-wave PAW program VASP 6.6.1, and is in the meta-GGA r²SCAN unless it's under another method's name. The cell has 72 sites, on the lattice of r²SCAN in our DFT code, with one mean-value k-point, a cutoff of 500 eV and the PAW files Ga_d_GW, N_GW_new, O_GW_new and Zn_GW. Each run began with a rough one in PBEsol. The form and spin that it starts from were the lowest at this charge in HSE06, in a search of many sites, shapes and spins in our DFT code, on an earlier build, in which this charge is stable for some Fermi levels. That leaves out states whose carrier spreads into the host's bands. Such a search misses a lower form in about 4% of cases. r²SCAN relaxed that start, and moved the light atom (N#1) by ±0.02 Å along three axes. The other force constants began as the perfect supercell's in r²SCAN, with guessed springs for new bonds. Those that a local mode needs were then calculated, by further moves along it, until at least 95% of it lay along calculated moves. That analysis is by our own code. To compare methods, the screened hybrid HSE06 and the GGAs PBEsol and RPBE were each set to relax the defect in that cell, and to move it there along the highest of those modes, up to three (only the highest of a degenerate set), allowing for a small change in their shape. All keep that one lattice. Each method's own would change its values. There is no dispersion term, spin–orbit coupling, temperature or zero-point expansion of the lattice.", "lab_check": "For modes of heavier atoms, r²SCAN passed a check against 45 measured lines in semiconductors, with none in an oxide. It found no mode for one. Its harmonic values of the rest were 2.0% off on average and 9% at worst, and its changes between defects in one host were 8% off, with the right sign in 269 of the 270 that were over 3%. HSE06 was about 2% off, and PBEsol and RPBE 3 to 4% too low. Over both H and heavier atoms, 45 isotope shifts were 4.6% off. Most of the measured lines were read in abstracts, reviews and tables, and no mode in a gap of the host's bands was among them.", "known_error": "In 95 defects in oxides, nitrides and other crystals with wide gaps, a cell of about twice this size changed local modes by 0.5% on average and 2.6% at most, but for one that relaxed otherwise. A 2×2×2 k-mesh changed those of about 120 defects by 0.2% on average and 3% at most. Harder PAW files at 950 eV changed 115 defects' modes by 0.5% on average and 7% at most. Moving every atom changed three defects' by at most 0.2%. A mode near a band's edge can count as local in one cell and not in another, and one can be missed if it's weakly localised, above all in a gap, or if it lies mostly on a displaced neighbour. Under 1,000 cm⁻¹ HSE06's values, which come from its forces, are now and then rough. ", "definitions": "A local mode here lies outside the perfect crystal's phonon bands (over 1% above their top, or in a gap and 2.5% clear of them), and has at least 30% of its kinetic energy on the light atoms and their neighbours. The defect's other atoms may have modes of their own, which are given apart, and only where they were calculated and lie over 2% above the bands. The point group is that of the atoms within about 3 Å of the defect, to 0.05 Å. Modes that it makes degenerate are given as one, at their mean, since the cell's shape and its k-points can split them, and can lower the point group too. Wavenumbers are harmonic unless they're called anharmonic, and are for each element's commonest isotope. Whether a mode shows in infrared absorption or Raman scattering isn't calculated. A light atom's force constants and own wavenumbers are with every other atom held, along its three principal axes, and aren't lines of a spectrum. Its quartiles are those of the wavenumbers among which its kinetic energy along that axis is shared once all atoms move. Inside the host's bands these are rough, since they rest mostly on the perfect crystal's force constants, and are no sharp lines. A small v is a vacancy.", "structure_in_r²SCAN": {"shape": "One N lies on a 4-fold site of O, with 1 Ga at 1.85 Å and 3 Zn at 1.94 to 1.95 Å. One Ga lies on a 4-fold site of Zn, with 1 N at 1.85 Å and 3 O at 1.91 Å. Those two atoms are 1.85 Å apart.", "point_group": "Cs", "atoms_Å": {"N#1": "0.000 0.000 0.000", "Ga#2": "-1.520 0.875 0.584", "Zn#3": "0.053 -1.848 0.583", "Zn#4": "1.625 0.883 0.585", "Zn#5": "0.058 -0.040 -1.945"}, "largest_force_left_eV/Å": 0.009}, "electrons_in_r²SCAN": {"net_spin_μB": 0, "least_gap_within_one_spin_at_the_k_point_eV": 2.11, "energies_of_other_net_spins_above_it_unrelaxed_eV": {"2 μB": 2.17}}, "top_of_the_host's_phonon_bands_in_r²SCAN": "584 cm⁻¹, from the force constants of a perfect cell of 140 sites. Those lack the long-range field of the longest longitudinal optical waves, which may lie higher, or in a gap. Without that field a gap among the optical bands can also close, and a mode in it then isn't listed.", "local_modes": [{"r²SCAN_wavenumber_cm⁻¹": 732, "degeneracy": 1, "lies": "25% above the host's phonon bands", "motion": "It mainly stretches Ga#2–N#1.", "shares_of_its_kinetic_energy": {"N#1": 0.88, "Ga#2": 0.08}, "moves_for_a_longest_of_1": {"N#1": "0.83 -0.48 -0.29", "Ga#2": "-0.11 0.06 0.04"}, "changes_of_bonds_with_those_moves": {"N#1–Ga#2": 1.13, "N#1–Zn#3": -0.42, "N#1–Zn#4": -0.41, "N#1–Zn#5": -0.35}, "direction_of_N#1's_move": "73° from the c axis", "isotopes_in_r²SCAN": [{"change": "¹⁵N in place of ¹⁴N at N#1", "wavenumber_cm⁻¹": 710, "shift_cm⁻¹": -21.6}], "by_method_cm⁻¹": {"r²SCAN": 732, "HSE06": 748, "PBEsol": 709, "RPBE": 724}, "methods'_range_as_%_of_their_mean": 5.3}, {"r²SCAN_wavenumber_cm⁻¹": 612, "degeneracy": 1, "lies": "5% above the host's phonon bands, but so near them that the longest longitudinal optical waves, which the cell lacks, may reach it", "shares_of_its_kinetic_energy": {"N#1": 0.78, "Zn#4": 0.03, "Zn#3": 0.03}, "moves_for_a_longest_of_1": {"N#1": "-0.51 -0.86 -0.03", "Zn#3": "0.00 0.08 -0.03", "Zn#4": "0.08 0.04 0.03"}, "changes_of_bonds_with_those_moves": {"N#1–Zn#3": -0.89, "N#1–Zn#4": 0.92}, "direction_of_N#1's_move": "88° from the c axis", "isotopes_in_r²SCAN": [{"change": "¹⁵N in place of ¹⁴N at N#1", "wavenumber_cm⁻¹": 596, "shift_cm⁻¹": -15.7}], "by_method_cm⁻¹": {"r²SCAN": 612, "HSE06": 622, "PBEsol": 596, "RPBE": 610}, "methods'_range_as_%_of_their_mean": 4.2}, {"r²SCAN_wavenumber_cm⁻¹": 600, "degeneracy": 1, "lies": "3% above the host's phonon bands, but so near them that the longest longitudinal optical waves, which the cell lacks, may reach it", "motion": "It mainly stretches Zn#5–N#1.", "shares_of_its_kinetic_energy": {"N#1": 0.75, "Zn#5": 0.04}, "moves_for_a_longest_of_1": {"N#1": "0.24 -0.18 0.96", "Zn#3": "0.00 0.05 -0.02", "Zn#4": "-0.04 -0.02 -0.02", "Zn#5": "0.00 0.00 -0.10"}, "changes_of_bonds_with_those_moves": {"N#1–Zn#3": -0.52, "N#1–Zn#4": -0.46, "N#1–Zn#5": 1.05}, "direction_of_N#1's_move": "17° from the c axis", "isotopes_in_r²SCAN": [{"change": "¹⁵N in place of ¹⁴N at N#1", "no_value": "It then mixes with other modes, or no longer counts as local."}], "by_method_cm⁻¹": {"r²SCAN": 600, "HSE06": 610, "PBEsol": 584, "RPBE": 597}, "methods'_range_as_%_of_their_mean": 4.4}, {"r²SCAN_wavenumber_cm⁻¹": 285, "degeneracy": 1, "lies": "in the gap between the host's phonon bands, from 269 to 379 cm⁻¹", "motion": "It's mostly a motion of other atoms, with under a tenth of its kinetic energy on N#1.", "shares_of_its_kinetic_energy": {"Ga#2": 0.26, "Zn#4": 0.17, "Zn#3": 0.15, "Zn#5": 0.15}, "moves_for_a_longest_of_1": {"N#1": "-0.34 0.21 0.15", "Ga#2": "-0.85 0.46 0.24", "Zn#3": "0.06 -0.76 0.19", "Zn#4": "0.75 0.31 0.18", "Zn#5": "0.09 -0.04 -0.77"}, "changes_of_bonds_with_those_moves": {"N#1–Ga#2": 0.57, "N#1–Zn#3": 0.94, "N#1–Zn#4": 0.97, "N#1–Zn#5": 0.94}}], "light_atoms_in_r²SCAN": [{"atom": "N#1", "neighbours_Å": {"Ga#2": 1.848, "Zn#3": 1.939, "Zn#4": 1.94, "Zn#5": 1.946}, "principal_axes": [{"axis": "-0.83 0.48 0.29", "force_constant_eV/Å²": 24.6, "own_wavenumber_cm⁻¹": 691, "quartiles_cm⁻¹": [730, 730, 730]}, {"axis": "0.51 0.86 0.03", "force_constant_eV/Å²": 16.7, "own_wavenumber_cm⁻¹": 570, "quartiles_cm⁻¹": [610, 610, 610]}, {"axis": "0.24 -0.17 0.96", "force_constant_eV/Å²": 15.9, "own_wavenumber_cm⁻¹": 556, "quartiles_cm⁻¹": [570, 600, 600]}]}], "bonds_by_method_Å": {"N#1–Ga#2": {"r²SCAN": 1.848, "HSE06": 1.838, "PBEsol": 1.849, "RPBE": 1.846}}, "host_crystal": {"primitive_cell_Å": ["3.2354 0.0000 0.0000", "-1.6177 2.8020 0.0000", "0.0000 0.0000 5.2115"], "supercell_matrices": {"72 sites": [[-1, -3, -1], [1, 3, -1], [3, 0, -1]]}}, "run_times": ["r²SCAN relaxation, force constants and local modes, in VASP, in the small cell (72 atoms): 4,177 s on 16 vCPUs (AMD EPYC).", "HSE06 relaxation and displacements, in VASP, in the small cell (72 atoms): 4,037 s on 32 vCPUs (AMD EPYC).", "PBEsol relaxation and displacements, in VASP, in the small cell (72 atoms): 711 s on 16 vCPUs (AMD EPYC).", "RPBE relaxation and displacements, in VASP, in the small cell (72 atoms): 833 s on 16 vCPUs (AMD EPYC).", "r²SCAN single point at another spin, in VASP, in the small cell (72 atoms): 220 s on 16 vCPUs (AMD EPYC)."]}